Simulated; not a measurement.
{"material": "I4/mcm SrS₂(112) on F-43m CuBr(100)", "family": "junctions of semiconductors and insulators", "design": {"substrate": "CuBr", "film": "SrS2", "fit": 1}, "method": "One abrupt interface between two stoichiometric slabs in vacuum, at 0 K, with the film strained to the substrate. Indices are on the axes of each space group's standard setting. Each crystal was relaxed beforehand in r²SCAN+rVV10 in VASP. The learned potential PET-MAD ranked its faces and endings, and with D3 chose the arrangement, and but for magnetic metals and some other magnets set the film's thinning and inner displacements and each slab's far face, which DFT holds as they are. r²SCAN+rVV10 in our DFT code (PAW, 480 eV, dipole correction) relaxed up to 6 Å on each side of the interface, and the same atoms of each slab alone, for up to three pairs of endings. The values are those of the pair with the highest work of separation less the cost of its two cuts, which is the potential's less what the bare slabs gain in DFT. Band edges are those of the unstrained bulk crystals in HSE06, plus any spin–orbit shift from r²SCAN in VASP, lined up by the atoms' potentials in each slab's middle, and followed to the interface along any field there.", "check_against_measurements": {"summary": "The valence offsets were compared with published measurements on 103 pairs, whatever face was measured, and the conduction offsets on 40, many of them derived from measured gaps. They were 0.91 and 0.93 eV off (root mean square). Half of the valence offsets were within 0.38 eV, but 19 missed by over 1 eV, and the worst by 3.9 eV. Sorted afterwards, those with a face that is said to be made neutral by a partly filled plane, or with a warning of a field, did no better than predicting no change, and those with a gap of over 6 eV were about 1.2 eV off. The work and the dipole are unchecked. About a fifth of the library was added after this comparison: most of its magnets, ordered alloys and semimetals, every crystal of over 24 atoms, and those with Pr, Nd or a noble gas.", "properties": {"valence offset": {"bar": "missed, with a mean error in a change of 0.92 eV, against a bar of 0.35 and 1.76 for predicting no change", "least_change_taken_as_resolved": "0.95 eV"}, "conduction offset": {"bar": "missed, with a mean error in a change of 0.70 eV, against a bar of 0.35 and 1.42 for predicting no change", "least_change_taken_as_resolved": "0.95 eV"}}}, "known_limit": "Our DFT code often warns that a k-mesh, which is shifted off Γ, lacks the crystal's symmetry. For 107 bulk crystals with that warning, the HSE06 gaps were within 0.1 eV of VASP's. Its effect on the slabs is untested.", "warnings": ["Nothing tests how far the two crystals would react in time, or whether this interface could be grown. Other faces, endings or oxygen contents can give very different values."], "caution": "Some of these results are doubtful; see the notes after them.", "substrate": {"formula": "CuBr", "space_group": "F-43m", "lattice_lengths_A": [5.624, 5.624, 5.624], "face": "(100)", "cells_in_the_ending": 2, "outer_planes_before_relaxing": "Cu, Br₂ at 1.4 Å, Cu₂ at 2.8 Å", "on_the_relaxed_bare_face": "each element's outermost atom lies at a depth of 0.0 Å for Br and 0.4 Å for Cu", "hse06_gap_eV": 2.19, "r2scan_rvv10_gap_without_spin_orbit_coupling_eV": 0.88, "spin_orbit_coupling_included": true, "bare_ionisation_energy_eV": 5.78, "bare_electron_affinity_eV": 3.59}, "film": {"formula": "SrS2", "space_group": "I4/mcm", "lattice_lengths_A": [6.103, 6.103, 7.635], "face": "(112)", "cells_in_the_ending": 1, "outer_planes_before_relaxing": "S, Sr₂S₂ at 0.7 Å, S at 1.4 Å, S at 2.9 Å", "on_the_relaxed_bare_face": "each element's outermost atom lies at a depth of 0.0 Å for S and 0.9 Å for Sr", "note": "The lattice lengths are the unstrained crystal's, and the bare levels the strained film's.", "hse06_gap_eV": 2.38, "r2scan_rvv10_gap_without_spin_orbit_coupling_eV": 1.68, "spin_orbit_coupling_included": true, "bare_ionisation_energy_eV": 4.33, "bare_electron_affinity_eV": 1.96}, "fit": "2 cells of SrS₂(112) on 6 of CuBr(100), with [11-1] along [001], in 94.9 Å² and 180 atoms; the film is strained by −2.3% and −2.4% in the plane and +1.7% along its normal", "values": {"valence_offset_eV": 0.03, "conduction_offset_eV": 0.22, "work_of_separation_J_per_m2": 0.71, "shortest_distance_across_A": 2.18, "interface_dipole_eV": -1.41, "alignment": "between types I and II, as the two valence edges are nearly level"}, "standard_errors": {}, "definitions": {"valence_offset_eV": "The film's valence edge less the substrate's.", "conduction_offset_eV": "The film's conduction edge less the substrate's.", "work_of_separation_J_per_m2": "The energy to part the interface into two relaxed slabs, with the film still strained.", "shortest_distance_across_A": "The shortest distance between an atom of the substrate and one of the film.", "interface_dipole_eV": "How far joining raises the film's levels against the substrate's, from where a common vacuum level puts them."}, "search": ["the learned potential PET-MAD, with D3's dispersion, relaxed 32 placings of 2 pairs of endings, and has a work of separation of 0.77 J/m² for this one", "CuBr(100) is made neutral by a partly filled outer plane, and ends, before relaxing and in 2 cells of its face, in Cu, Br₂ at 1.4 Å, Cu₂ at 2.8 Å", "SrS₂ ends, before relaxing and in one cell of its face, in S, Sr₂S₂ at 0.7 Å, S at 1.4 Å, S at 2.9 Å"], "other_endings": ["in the same DFT with CuBr ending in Br, Cu₂ at 1.4 Å, Br₂ at 2.8 Å, which ranks 0.55 J/m² behind: valence offset +1.48 eV, conduction offset +1.67 eV, dipole −0.57 eV and work of separation 0.30 J/m², with a bare ionisation energy of 6.39 eV for CuBr and Sr–Br nearest across (its joined cell's furthest atom, of Br, moved 1.35 Å; less sure, for charge in r²SCAN's own bands and a rearranged joined cell)"], "bonding": "shortest distance across 2.18 Å (S–Cu, the film's atom first); contacts within 1.17 times their covalent radii and 0.7 Å of both atoms' shortest: S–Cu 5.3 per nm² at 2.18–2.30 Å, Sr–Br 5.3 per nm² at 3.18–3.68 Å", "structure": {"cell_A": [[3.976, 3.976, 0.0], [-11.929, 11.929, 0.0], [0.0, 0.0, 56.0]], "symbols": "Cu Br Br Cu Cu Br Br Cu Cu Br Br Cu Cu Br Br Cu Cu Br Br Cu Cu Br Br Cu Cu Br Br Cu Cu Br Br Cu Cu Br Br Cu Cu Br Br Cu Cu Br Br Cu Cu Br Br Cu Cu Br Br Cu Cu Br Br Cu Cu Br Br Cu Cu Br Br Cu Cu Br Br Cu Cu Br Br Cu Cu Br Br Cu Cu Br Br Cu Cu Br Br Cu Cu Br Br Cu Cu Br Br Cu Cu Br Br Cu S Sr Sr S S S S Sr Sr S S S S Sr Sr S S S S Sr Sr S S S S Sr Sr S S S S Sr Sr S S S S Sr Sr S S S S Sr Sr S S S S Sr Sr S S S S Sr Sr S S S S Sr Sr S S S S Sr Sr S S S S Sr Sr S S S S Sr Sr S S S", "substrate_atoms": 96, "positions_from_the_learned_potential_A": [[-11.9, 11.91, 7.96], [1.78, 3.98, 7.48], [-1.72, 3.98, 7.47], [1.97, 1.98, 8.84], [1.96, 5.99, 8.85], [-0.01, 1.99, 10.39], [-0.01, 5.96, 10.39], [-3.98, 3.98, 11.78], [0.0, 3.98, 11.78], [1.99, 3.98, 13.19], [-1.99, 3.98, 13.19], [1.99, 1.99, 14.6], [-1.99, 1.99, 14.6], [0.0, 1.99, 16.0], [0.0, 5.96, 16.0], [-0.0, 0.0, 17.41], [-0.0, 3.98, 17.41], [1.99, 3.98, 18.81], [-1.99, 3.98, 18.81], [-1.99, 5.96, 20.22], [-1.99, 1.99, 20.22], [-0.0, 1.99, 21.63], [-0.0, 5.96, 21.63], [-11.88, 11.93, 23.06], [0.04, 3.98, 23.03], [2.01, 3.89, 24.44], [-1.93, 4.06, 24.43], [2.01, 2.07, 26.24], [-1.94, 1.97, 25.62], [-0.15, 2.18, 27.29], [0.21, 6.25, 27.24], [-0.66, 4.33, 28.49], [-3.95, 3.95, 7.96], [-2.19, 7.96, 7.48], [-5.7, 7.96, 7.47], [-2.01, 5.96, 8.84], [-2.02, 9.96, 8.85], [-3.99, 5.97, 10.39], [-3.99, 9.94, 10.39], [-7.95, 7.95, 11.78], [-3.98, 7.95, 11.78], [-1.99, 7.95, 13.19], [-5.96, 7.95, 13.19], [-1.99, 5.96, 14.6], [-5.96, 5.96, 14.6], [-3.98, 5.96, 16.0], [-3.98, 9.94, 16.0], [-0.0, 7.95, 17.41], [-3.98, 7.95, 17.41], [-1.99, 7.95, 18.81], [-5.96, 7.95, 18.81], [-5.96, 9.94, 20.22], [-5.96, 5.96, 20.22], [-3.98, 5.96, 21.63], [-3.98, 9.94, 21.63], [-3.93, 3.99, 23.06], [-3.89, 7.98, 23.04], [-1.95, 7.73, 24.41], [-5.98, 7.99, 24.27], [-1.94, 5.82, 26.24], [-2.3, 9.88, 25.37], [-4.26, 5.83, 26.92], [-3.93, 9.85, 27.14], [-3.89, 7.71, 28.26], [-7.92, 7.93, 7.96], [-6.17, 11.93, 7.48], [-9.68, 11.93, 7.47], [-5.99, 9.93, 8.84], [-5.99, 13.94, 8.85], [-7.96, 9.94, 10.39], [-7.96, 13.92, 10.39], [0.0, 0.0, 11.78], [-7.95, 11.93, 11.78], [-5.96, 11.93, 13.19], [-9.94, 11.93, 13.19], [-5.96, 9.94, 14.6], [-9.94, 9.94, 14.6], [-7.95, 9.94, 16.0], [-7.95, 13.92, 16.0], [-7.95, 7.95, 17.41], [-7.95, 11.93, 17.41], [-5.96, 11.93, 18.81], [-9.94, 11.93, 18.81], [1.99, 1.99, 20.22], [-9.94, 9.94, 20.22], [-7.95, 9.94, 21.63], [-7.95, 13.92, 21.63], [-4.1, 11.92, 23.06], [-8.05, 11.92, 23.03], [-6.07, 11.87, 24.43], [-9.94, 12.08, 24.53], [-5.99, 9.88, 25.88], [-9.76, 9.98, 25.68], [-7.97, 9.42, 27.11], [-7.74, 14.41, 27.21], [-9.26, 13.14, 28.56], [-9.71, 9.99, 48.53], [-0.94, 3.91, 47.63], [-9.83, 12.79, 47.62], [1.84, 5.14, 47.72], [3.32, 3.64, 47.71], [-6.8, 12.9, 47.06], [0.9, 2.71, 45.52], [-8.07, 14.63, 44.82], [0.89, 5.67, 44.82], [-9.3, 11.89, 44.8], [-7.81, 10.41, 44.8], [-0.17, 1.64, 44.06], [-6.28, 13.42, 42.62], [-1.35, 3.44, 41.91], [-10.3, 12.38, 41.9], [1.39, 4.69, 41.9], [2.86, 3.18, 41.9], [-7.36, 12.34, 41.18], [0.43, 2.25, 39.71], [-8.55, 14.14, 39.0], [0.39, 5.18, 38.99], [-9.79, 11.41, 39.0], [-8.32, 9.9, 39.0], [-0.64, 1.16, 38.28], [-6.77, 12.94, 36.81], [-1.84, 2.96, 36.09], [-10.79, 11.89, 36.09], [0.91, 4.21, 36.09], [2.38, 2.7, 36.09], [-7.85, 11.86, 35.37], [-0.04, 1.76, 33.89], [-9.02, 13.66, 33.24], [-0.08, 4.71, 33.24], [-10.25, 10.93, 33.18], [-8.77, 9.45, 33.14], [2.85, 4.67, 32.44], [-7.24, 12.5, 31.1], [-2.35, 2.46, 30.31], [-11.26, 11.39, 30.32], [0.39, 3.73, 30.41], [1.85, 2.2, 30.39], [-8.32, 11.43, 29.61], [-3.75, 4.02, 48.53], [-6.91, 9.87, 47.63], [-3.87, 6.82, 47.62], [-4.13, 11.1, 47.72], [-2.64, 9.61, 47.71], [-0.84, 6.93, 47.06], [-5.06, 8.67, 45.52], [-2.11, 8.66, 44.82], [-5.08, 11.63, 44.82], [-3.33, 5.92, 44.8], [-1.85, 4.44, 44.8], [-6.14, 7.6, 44.06], [-0.32, 7.46, 42.62], [-7.32, 9.41, 41.91], [-4.34, 6.41, 41.9], [-4.57, 10.66, 41.9], [-3.1, 9.15, 41.9], [-1.4, 6.38, 41.18], [-5.53, 8.21, 39.71], [-2.59, 8.17, 39.0], [-5.57, 11.14, 38.99], [-3.82, 5.44, 39.0], [-2.35, 3.94, 39.0], [-6.61, 7.13, 38.28], [-0.8, 6.97, 36.81], [-7.8, 8.92, 36.09], [-4.82, 5.93, 36.09], [-5.06, 10.17, 36.09], [-3.59, 8.66, 36.09], [-1.88, 5.89, 35.37], [-6.01, 7.7, 33.86], [-3.08, 7.7, 33.21], [-6.02, 10.67, 33.19], [-4.31, 4.95, 33.12], [-2.81, 3.47, 33.16], [-3.1, 10.63, 32.37], [-1.29, 6.46, 31.05], [-8.32, 8.45, 30.12], [-5.3, 5.38, 30.19], [-5.63, 9.68, 30.37], [-4.16, 8.16, 30.38], [-2.35, 5.38, 29.57]], "relaxed_positions_A": [[-11.9, 11.91, 7.96], [1.78, 3.98, 7.48], [-1.72, 3.98, 7.47], [1.97, 1.98, 8.84], [1.96, 5.99, 8.85], [-0.01, 1.99, 10.39], [-0.01, 5.96, 10.39], [-3.98, 3.98, 11.78], [0.0, 3.98, 11.78], [1.99, 3.98, 13.19], [-1.99, 3.98, 13.19], [1.99, 1.99, 14.6], [-1.99, 1.99, 14.6], [0.0, 1.99, 16.0], [0.0, 5.96, 16.0], [0.0, 0.0, 17.41], [0.0, 3.98, 17.41], [1.99, 3.98, 18.81], [-1.99, 3.98, 18.81], [-1.99, 5.96, 20.22], [-1.99, 1.99, 20.22], [0.0, 1.99, 21.63], [0.0, 5.96, 21.63], [-11.89, 11.92, 23.06], [0.04, 3.98, 23.02], [2.0, 3.9, 24.46], [-1.94, 4.07, 24.44], [1.99, 2.09, 26.27], [-1.97, 1.97, 25.64], [-0.17, 2.17, 27.32], [0.19, 6.29, 27.27], [-0.62, 4.32, 28.48], [-3.95, 3.95, 7.96], [-2.19, 7.96, 7.48], [-5.7, 7.96, 7.47], [-2.01, 5.96, 8.84], [-2.02, 9.96, 8.85], [-3.99, 5.97, 10.39], [-3.99, 9.94, 10.39], [-7.95, 7.95, 11.78], [-3.98, 7.95, 11.78], [-1.99, 7.95, 13.19], [-5.96, 7.95, 13.19], [-1.99, 5.96, 14.6], [-5.96, 5.96, 14.6], [-3.98, 5.96, 16.0], [-3.98, 9.94, 16.0], [0.0, 7.95, 17.41], [-3.98, 7.95, 17.41], [-1.99, 7.95, 18.81], [-5.96, 7.95, 18.81], [-5.96, 9.94, 20.22], [-5.96, 5.96, 20.22], [-3.98, 5.96, 21.63], [-3.98, 9.94, 21.63], [-3.94, 3.99, 23.05], [-3.91, 7.97, 23.03], [-1.96, 7.76, 24.42], [-5.97, 8.03, 24.3], [-1.93, 5.85, 26.2], [-2.28, 9.91, 25.39], [-4.23, 5.87, 26.94], [-3.88, 9.97, 27.21], [-3.98, 7.8, 28.21], [-7.92, 7.93, 7.96], [-6.17, 11.93, 7.48], [-9.68, 11.93, 7.47], [-5.99, 9.93, 8.84], [-5.99, 13.94, 8.85], [-7.96, 9.94, 10.39], [-7.96, 13.92, 10.39], [0.0, 0.0, 11.78], [-7.95, 11.93, 11.78], [-5.96, 11.93, 13.19], [-9.94, 11.93, 13.19], [-5.96, 9.94, 14.6], [-9.94, 9.94, 14.6], [-7.95, 9.94, 16.0], [-7.95, 13.92, 16.0], [-7.95, 7.95, 17.41], [-7.95, 11.93, 17.41], [-5.96, 11.93, 18.81], [-9.94, 11.93, 18.81], [1.99, 1.99, 20.22], [-9.94, 9.94, 20.22], [-7.95, 9.94, 21.63], [-7.95, 13.92, 21.63], [-4.08, 11.92, 23.06], [-8.06, 11.92, 23.02], [-6.06, 11.86, 24.42], [-9.94, 12.12, 24.53], [-5.93, 9.9, 25.93], [-9.75, 9.98, 25.58], [-7.98, 9.5, 27.09], [-7.73, 14.42, 27.19], [-9.18, 13.16, 28.58], [-9.71, 9.96, 48.52], [-0.94, 3.88, 47.61], [-9.83, 12.76, 47.61], [1.84, 5.11, 47.7], [3.33, 3.62, 47.7], [-6.8, 12.87, 47.05], [0.91, 2.68, 45.51], [-8.07, 14.6, 44.81], [0.89, 5.64, 44.81], [-9.29, 11.86, 44.79], [-7.81, 10.38, 44.79], [-0.17, 1.61, 44.05], [-6.28, 13.4, 42.61], [-1.35, 3.42, 41.89], [-10.3, 12.35, 41.89], [1.39, 4.67, 41.89], [2.86, 3.16, 41.89], [-7.36, 12.32, 41.17], [0.44, 2.22, 39.7], [-8.55, 14.11, 38.99], [0.39, 5.15, 38.98], [-9.78, 11.38, 38.98], [-8.31, 9.88, 38.98], [-0.64, 1.14, 38.26], [-6.76, 12.91, 36.79], [-1.83, 2.93, 36.08], [-10.78, 11.87, 36.07], [0.91, 4.18, 36.08], [2.38, 2.67, 36.08], [-7.84, 11.83, 35.36], [-0.03, 1.74, 33.9], [-9.01, 13.64, 33.23], [-0.07, 4.69, 33.23], [-10.25, 10.91, 33.19], [-8.77, 9.41, 33.13], [2.86, 4.65, 32.45], [-7.24, 12.46, 31.09], [-2.33, 2.43, 30.29], [-11.25, 11.37, 30.31], [0.41, 3.7, 30.44], [1.85, 2.17, 30.4], [-8.31, 11.39, 29.61], [-3.74, 4.0, 48.52], [-6.91, 9.85, 47.61], [-3.86, 6.8, 47.61], [-4.12, 11.07, 47.7], [-2.64, 9.58, 47.7], [-0.84, 6.91, 47.05], [-5.06, 8.65, 45.51], [-2.1, 8.64, 44.81], [-5.07, 11.61, 44.81], [-3.33, 5.9, 44.79], [-1.84, 4.42, 44.79], [-6.14, 7.58, 44.05], [-0.31, 7.43, 42.61], [-7.31, 9.38, 41.89], [-4.33, 6.39, 41.89], [-4.57, 10.63, 41.89], [-3.1, 9.12, 41.89], [-1.39, 6.35, 41.17], [-5.53, 8.19, 39.7], [-2.58, 8.15, 38.99], [-5.57, 11.12, 38.98], [-3.82, 5.42, 38.98], [-2.35, 3.91, 38.98], [-6.61, 7.1, 38.26], [-0.8, 6.95, 36.79], [-7.8, 8.9, 36.08], [-4.82, 5.9, 36.07], [-5.06, 10.15, 36.08], [-3.59, 8.64, 36.08], [-1.88, 5.87, 35.36], [-6.02, 7.67, 33.85], [-3.08, 7.67, 33.18], [-6.02, 10.64, 33.17], [-4.31, 4.92, 33.11], [-2.81, 3.45, 33.16], [-3.1, 10.6, 32.35], [-1.3, 6.42, 31.04], [-8.33, 8.39, 30.05], [-5.3, 5.34, 30.13], [-5.64, 9.62, 30.37], [-4.18, 8.1, 30.36], [-2.35, 5.31, 29.59]], "largest_force_eV_per_A": 0.024}, "notes_on_the_results": {"warnings": ["CuBr's bare levels, and so the dipole, are those of its partly filled plane, and may be far from a real surface's. So may the line-up, where the crystals hardly bond.", "The joined cell has rearranged, moving an atom of Cu in CuBr by 1.7 Å, and another search could end elsewhere.", "The crystals have begun to react or mix, and the values include that. These atoms have lost at least half of their shortest bonds to their own crystal, and are bonded to the other: 1 Cu of CuBr (from Br to S).", "Alone, the slab of CuBr has rearranged, moving an atom of Cu by 1.8 Å. Its bare levels are that slab's, and the work is measured against it."]}, "run_times": ["structure search with the learned potential PET-MAD and D3 (180 atoms): 426 s on 16 vCPUs (AMD EPYC).", "r²SCAN+rVV10 potentials and edges of a bulk crystal in our DFT code, 2 runs (2 to 6 atoms): 5 to 6 s each on 16 vCPUs (AMD EPYC).", "HSE06 band edges of a bulk crystal in our DFT code, 2 runs (2 to 6 atoms): 6 to 10 s each on 16 vCPUs (AMD EPYC).", "r²SCAN+rVV10 relaxation of a slab in our DFT code, 5 runs (84 to 180 atoms): 107 to 1,715 s each on 16 vCPUs (AMD EPYC).", "r²SCAN+rVV10 single point of a slab in our DFT code, 5 runs (84 to 180 atoms): 64 to 517 s each on 16 vCPUs (AMD EPYC, Intel Xeon)."]}